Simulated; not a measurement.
{"series": "Single impacts of Ar on a rearranged form of amorphous SiO₂ with F, along the normal, aimed at a point 0.1 Å from the highest atom, which is F", "what_changes": "the impact's energy", "about": "These values are gathered from the members' own records, and the series may have further members that aren't given here. A pair of members is compared in the methods that have both. The methods disagree on it if two put it in opposite orders, each by more than any stated margin, and it's otherwise too close to tell if one is within that margin. Signs are counted likewise. A percentage is null where the mean size is within the margin. Agreement between methods doesn't show that they're right.", "quantities": [{"quantity": "the share of its energy that the projectile takes away, in %", "methods_and_checks": ["Each value is from one trajectory of a neutral atom into a slab at rest, by Born–Oppenheimer dynamics in VASP in the functional that is named. It hasn't been checked against measurements. The periodic cells are small, which can change what leaves and the damage. Such cells were tested against much larger ones with Ar, on a learned potential. Where either cell lost an atom off its top, both lost as many in about 70%. The counts of broken bonds differed by 28% of their mean. Bonds are judged by distance."], "members": [{"member": "15 eV", "note": "In r²SCAN: The Ar hasn't left by the end, when it's 2.7 Å beneath the host's top, with 0.1 eV of kinetic energy. Once relaxed it lies 1.5 Å beneath the host's top, 3.39 Å from the nearest F. Nothing leaves within 702 fs. Once relaxed, atoms of the slab that have moved by over 1 Å: 1 Si, 3 O and 1 F (the deepest began 4.6 Å beneath the host's top). The furthest move is 5.69 Å. Bonds between its remaining atoms that are broken: 1 Si–F. New ones: 1 Si–F and 1 Si–O (1.63 to 1.82 Å). Its own record lists a doubt.", "RPBE": 3.5}, {"member": "25 eV", "note": "In r²SCAN: The Ar is reflected, and keeps 0.53 eV (2.1% of its energy). Nothing else leaves within 979 fs. Once relaxed, atoms of the slab that have moved by over 1 Å: 1 Si and 1 F (the deepest began 0.4 Å beneath the host's top). The furthest move is 10.17 Å. Bonds between its remaining atoms that are broken: 1 Si–F. New ones: 1 Si–F and 1 Si–O (1.69 to 1.81 Å). Its own record lists a doubt.", "r²SCAN": 2.1}, {"member": "35 eV", "note": "In r²SCAN: The Ar is reflected, and keeps 0.35 eV (1.0% of its energy). Nothing else leaves within 864 fs. Once relaxed, atoms of the slab that have moved by over 1 Å: 1 Si and 1 F (the deepest began 0.4 Å beneath the host's top). The furthest move is 10.18 Å. Bonds between its remaining atoms that are broken: 1 Si–F. New ones: 1 Si–F and 1 Si–O (1.69 to 1.82 Å). Its own record lists a doubt.", "r²SCAN": 1.0}, {"member": "50 eV", "note": "In r²SCAN: The Ar is reflected, and keeps 0.96 eV (1.9% of its energy). Nothing else leaves within 658 fs. Once relaxed, atoms of the slab that have moved by over 1 Å: 1 Si and 1 F (the deepest began 0.4 Å beneath the host's top). The furthest move is 9.86 Å. Bonds between its remaining atoms that are broken: 1 Si–F. New ones: 1 Si–F and 1 Si–O (1.70 to 1.83 Å). Its own record lists a doubt.", "r²SCAN": 1.9}, {"member": "75 eV", "note": "In r²SCAN: The Ar hasn't left by the end, when it's 2.9 Å beneath the host's top, with 3.0 eV of kinetic energy. It's going down, with 2.1 eV along the normal. Nothing leaves within 127 fs. Loose when it was stopped, with its fate open: F (1.8 Å beyond the slab's back, going down with 5.1 eV along the normal). The computing time ran out before the impact was over, so the slab wasn't relaxed. The run in r²SCAN was stopped early, at 127 fs. Its own record lists a doubt."}]}, {"quantity": "the projectile's greatest depth beneath the host's highest atom, in Å", "methods_and_checks": ["Each value is from one trajectory of a neutral atom into a slab at rest, by Born–Oppenheimer dynamics in VASP in the functional that is named. It hasn't been checked against measurements."], "members": [{"member": "15 eV", "note": "Its own record lists a doubt.", "r²SCAN": 2.87, "PBEsol": 2.21, "RPBE": -0.84}, {"member": "25 eV", "note": "Its own record lists a doubt.", "r²SCAN": 3.2}, {"member": "35 eV", "note": "Its own record lists a doubt.", "r²SCAN": 3.77}, {"member": "50 eV", "note": "Its own record lists a doubt.", "r²SCAN": 3.98}, {"member": "75 eV", "note": "In r²SCAN it was still inside the slab, and might yet have gone deeper. The run in r²SCAN was stopped early, at 127 fs. Its own record lists a doubt."}]}, {"quantity": "the greatest kinetic energy of any of the slab's atoms, in eV", "methods_and_checks": ["Each value is from one trajectory of a neutral atom into a slab at rest, by Born–Oppenheimer dynamics in VASP in the functional that is named. It hasn't been checked against measurements."], "members": [{"member": "15 eV", "note": "Its own record lists a doubt.", "r²SCAN": 7.05, "PBEsol": 8.47, "RPBE": 8.61}, {"member": "25 eV", "note": "Its own record lists a doubt.", "r²SCAN": 12.45}, {"member": "35 eV", "note": "Its own record lists a doubt.", "r²SCAN": 18.26}, {"member": "50 eV", "note": "Its own record lists a doubt.", "r²SCAN": 27.41}, {"member": "75 eV", "note": "The run in r²SCAN was stopped early, at 127 fs. Its own record lists a doubt."}]}, {"quantity": "the potential energy at the step with the greatest force on the projectile, in eV", "methods_and_checks": ["Single points in VASP on structures from one r²SCAN trajectory for each member, counted from the slab at rest and the projectile far away. All the methods share those structures, and what an impact leaves is partly chance, so their agreement doesn't make a jump between members a trend. No such energy has been checked against a measurement."], "members": [{"member": "15 eV", "note": "Its own record lists a doubt.", "r²SCAN": 6.39, "r²SCAN+rVV10": 6.34, "PBEsol": 6.09, "RPBE": 6.67}, {"member": "25 eV", "note": "Its own record lists a doubt.", "r²SCAN": 10.17, "r²SCAN+rVV10": 10.11, "PBEsol": 9.73, "RPBE": 10.43}, {"member": "35 eV", "note": "Its own record lists a doubt.", "r²SCAN": 14.14, "r²SCAN+rVV10": 14.07, "PBEsol": 13.57, "RPBE": 14.38}, {"member": "50 eV", "note": "Its own record lists a doubt.", "r²SCAN": 19.88, "r²SCAN+rVV10": 19.8, "PBEsol": 19.1, "RPBE": 20.05}, {"member": "75 eV", "note": "The run in r²SCAN was stopped early, at 127 fs. Its own record lists a doubt."}], "agreement": {"margin": 0.2, "all methods": {"on_each_member's_sign": {"agree": 4, "disagree": 0}, "on_each_pair's_order": {"agree": 6, "disagree": 0}}, "r²SCAN+rVV10 against r²SCAN": {"on_each_member's_sign": {"agree": 4, "disagree": 0}, "on_each_pair's_order": {"agree": 6, "disagree": 0}, "mean_difference": -0.065, "mean_absolute_difference_as_percent_of_the_mean_size": 0.5, "mean_absolute_difference_in_changes_between_members_as_percent_of_their_mean_size": 0.2}, "PBEsol against r²SCAN": {"on_each_member's_sign": {"agree": 4, "disagree": 0}, "on_each_pair's_order": {"agree": 6, "disagree": 0}, "mean_difference": -0.522, "mean_absolute_difference_as_percent_of_the_mean_size": 4.1, "mean_absolute_difference_in_changes_between_members_as_percent_of_their_mean_size": 3.5}, "RPBE against r²SCAN": {"on_each_member's_sign": {"agree": 4, "disagree": 0}, "on_each_pair's_order": {"agree": 6, "disagree": 0}, "mean_difference": 0.238, "mean_absolute_difference_as_percent_of_the_mean_size": 1.9, "mean_absolute_difference_in_changes_between_members_as_percent_of_their_mean_size": 0.8}}}, {"quantity": "the lasting energy of the relaxed slab and of all that left it, in eV", "methods_and_checks": ["Single points in VASP on structures from one r²SCAN trajectory for each member, counted from the slab at rest and the projectile far away. All the methods share those structures, and what an impact leaves is partly chance, so their agreement doesn't make a jump between members a trend. No such energy has been checked against a measurement. The periodic cells are small, which can change what leaves and the damage. Such cells were tested against much larger ones with Ar, on a learned potential. Where either cell lost an atom off its top, both lost as many in about 70%. The counts of broken bonds differed by 28% of their mean. Bonds are judged by distance."], "members": [{"member": "15 eV", "note": "Its own record lists a doubt.", "r²SCAN": 3.82, "r²SCAN+rVV10": 3.68, "PBEsol": 3.42, "RPBE": 3.36}, {"member": "25 eV", "note": "Its own record lists a doubt.", "r²SCAN": 4.67, "r²SCAN+rVV10": 4.62, "PBEsol": 4.28, "RPBE": 4.61}, {"member": "35 eV", "note": "Its own record lists a doubt.", "r²SCAN": 4.72, "r²SCAN+rVV10": 4.67, "PBEsol": 4.33, "RPBE": 4.6}, {"member": "50 eV", "note": "Its own record lists a doubt.", "r²SCAN": 4.41, "r²SCAN+rVV10": 4.36, "PBEsol": 3.94, "RPBE": 4.04}, {"member": "75 eV", "note": "The computing time ran out before the impact was over, so the slab wasn't relaxed. The run in r²SCAN was stopped early, at 127 fs. Its own record lists a doubt."}], "agreement": {"margin": 0.3, "all methods": {"on_each_member's_sign": {"agree": 4, "disagree": 0}, "on_each_pair's_order": {"agree": 4, "disagree": 0, "too_close_to_tell": 2}}, "r²SCAN+rVV10 against r²SCAN": {"on_each_member's_sign": {"agree": 4, "disagree": 0}, "on_each_pair's_order": {"agree": 4, "disagree": 0, "too_close_to_tell": 2}, "mean_difference": -0.0725, "mean_absolute_difference_as_percent_of_the_mean_size": 1.6, "mean_absolute_difference_in_changes_between_members_as_percent_of_their_mean_size": 9.1}, "PBEsol against r²SCAN": {"on_each_member's_sign": {"agree": 4, "disagree": 0}, "on_each_pair's_order": {"agree": 4, "disagree": 0, "too_close_to_tell": 2}, "mean_difference": -0.412, "mean_absolute_difference_as_percent_of_the_mean_size": 9.4, "mean_absolute_difference_in_changes_between_members_as_percent_of_their_mean_size": 8.4}, "RPBE against r²SCAN": {"on_each_member's_sign": {"agree": 4, "disagree": 0}, "on_each_pair's_order": {"agree": 4, "disagree": 0, "too_close_to_tell": 2}, "mean_difference": -0.252, "mean_absolute_difference_as_percent_of_the_mean_size": 5.7, "mean_absolute_difference_in_changes_between_members_as_percent_of_their_mean_size": 49.0}}}]}